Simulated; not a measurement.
{"formula": "Ra2VS4", "space_group": "P2_1/m", "property": "effective masses", "method": {"name": "r²SCAN+rVV10 without spin–orbit coupling or phonons, as the bare bands' conductivity masses, averaged over each edge's carriers at 300 K", "program": "The DFT code and BoltzTraP2 26.3.1"}, "notes": ["A carrier's mass is the harmonic mean over directions.", "The distance to the next band is the least at one k-point, among the states within 0.1 eV of the edge.", "The masses are averaged over magnetic domains.", "The moments are held in their order, which a real crystal may have lost at 300 K. Another order, even of nearly the same energy, can halve or double a heavy mass.", "The remaining notes are on the crystal's structure and ground state.", "Nearly all the compounds of Ra from which the hull is built are copies of like elements' compounds, so a missing competing phase is likelier than usual.", "Without a U, the gap in r²SCAN+rVV10 of a compound with moments on an open d shell can be several times too narrow.", "r²SCAN+rVV10 can choose the wrong magnetic order, or give one to a crystal that really has none."], "caution": "Some of these results are doubtful; see the notes after them.", "structure": {"cell": {"a": 6.748, "b": 6.761, "c": 9.306, "beta": 109.95}, "sites": [["Ra", "2e", 0.1792, 0.25, 0.4099], ["Ra", "2e", 0.2963, 0.25, 0.9681], ["V", "2e", 0.6906, 0.25, 0.7786], ["S", "2e", 0.8464, 0.25, 0.033], ["S", "2e", 0.9138, 0.25, 0.6509], ["S", "4f", 0.524, 0.0027, 0.285]], "relaxed_in": "r²SCAN+rVV10", "starting_structure": "a guess, made by putting other elements into another crystal's structure, with its cell estimated from like compounds, by learned potentials and a fit to DFT's volumes"}, "values": {"electron_mass_mₑ": 5.1, "electron_masses_by_direction_mₑ": {"along b": 2.8, "at 5° from the normal to the ab plane": 5.8, "at 5° from a": 17}, "electron_density_of_states_mass_mₑ": 5.6, "effective_density_of_conduction_states_at_300_K_per_cm3": 3.4e+20, "distance_to_the_next_conduction_band_of_its_spin_eV": 0.03, "hole_mass_mₑ": 20, "hole_masses_by_direction_mₑ": {"at 18° from the normal to the ab plane": 16, "along b": 20, "at 18° from a": 27}, "hole_density_of_states_mass_mₑ": 11, "effective_density_of_valence_states_at_300_K_per_cm3": 8.9e+20, "distance_to_the_next_valence_band_of_its_spin_eV": 0.0}, "ground_state": {"method": "r²SCAN+rVV10", "program": "dft", "energy_above_hull_meV_per_atom": 0, "magnetic_order": "antiferromagnetic"}, "notes_on_the_results": {"notes": ["The gap of these bands, 0.36 eV, is well under HSE06's, 1.90, but HSE06 can overstate the gaps of such compounds, so either may be the nearer.", "The real crystal may be a metal, without these band edges.", "The magnetic cell is twice as large as the crystal's primitive cell. That folds the bands, so the next band can be the same one, brought from another wavevector."], "on_the_method": {"known_error": "We have no test on magnets or on bands as narrow as its electrons' and holes', whose masses depend strongly on the functional, and whose real carriers often hop as small polarons."}}, "run_times": {"this_property": ["r²SCAN+rVV10 single point with band energies, 6 runs (28 atoms, 120 k-points, spin-polarised): from 6.6 min (bands at 38 k-points) to 21 min (bands at 294 k-points) on 16 vCPUs (Intel Xeon), summing to 65 min.", "BoltzTraP2, band interpolation and Boltzmann transport (28 atoms, 8 bands, 396 irreducible k-points): 3 s on 4 vCPUs (Intel Xeon).", "Together these used 17 vCPU-hours."]}}